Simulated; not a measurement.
{"property": "local vibrational modes of a defect", "host": "4H-SiC", "formula": "SiC", "defect": "O on a site of C paired with Ti on a site of Si", "symbol": "O_C–Ti_Si", "charge": "0", "space_group_of_the_host": "P6_3mc", "series": ["Local modes of O on a site of C paired with another defect, in 4H-SiC", "Local modes of O_C–Ti_Si in 4H-SiC, by charge", "Local modes of O_C–Ti_Si(0) across hosts"], "method": "Every value is calculated by DFT, and not measured, in the plane-wave PAW program VASP 6.6.1, and is in the meta-GGA r²SCAN unless it's under another method's name. The cell has 96 sites, on the lattice of r²SCAN in our DFT code, with one mean-value k-point, a cutoff of 500 eV and the PAW files C_GW_new, O_GW_new, Si and Ti_sv_GW. Each run began with a rough one in PBEsol. The form and spin that it starts from were the lowest at this charge in HSE06, in a search of many sites, shapes and spins in our DFT code, on an earlier build, in which this charge is stable for some Fermi levels. That leaves out states whose carrier spreads into the host's bands. Such a search misses a lower form in about 4% of cases. r²SCAN relaxed that start, and moved the light atom (O#1) by ±0.02 Å along three axes. The other force constants began as the perfect supercell's in r²SCAN, with guessed springs for new bonds. Those that a local mode needs were then calculated, by further moves along it, until at least 95% of it lay along calculated moves. That analysis is by our own code. To compare methods, the screened hybrid HSE06 and the GGAs PBEsol and RPBE were each set to relax the defect in that cell, and to move one light atom there along its stiffest axis. All keep that one lattice. Each method's own would change its values. There is no dispersion term, spin–orbit coupling, temperature or zero-point expansion of the lattice.", "lab_check": "For modes of heavier atoms, r²SCAN passed a check against 45 measured lines in semiconductors, with none in an oxide. It found no mode for one. Its harmonic values of the rest were 2.0% off on average and 9% at worst, and its changes between defects in one host were 8% off, with the right sign in 269 of the 270 that were over 3%. HSE06 was about 2% off, and PBEsol and RPBE 3 to 4% too low. Over both H and heavier atoms, 45 isotope shifts were 4.6% off. Most of the measured lines were read in abstracts, reviews and tables, and no mode in a gap of the host's bands was among them.", "known_error": "In 95 defects in oxides, nitrides and other crystals with wide gaps, a cell of about twice this size changed local modes by 0.5% on average and 2.6% at most, but for one that relaxed otherwise. A 2×2×2 k-mesh changed those of about 120 defects by 0.2% on average and 3% at most. Harder PAW files at 950 eV changed 115 defects' modes by 0.5% on average and 7% at most. Moving every atom changed three defects' by at most 0.2%. A mode near a band's edge can count as local in one cell and not in another, and one can be missed if it's weakly localised, above all in a gap, or if it lies mostly on a displaced neighbour. Under 1,000 cm⁻¹ HSE06's values, which come from its forces, are now and then rough. ", "definitions": "A local mode here lies outside the perfect crystal's phonon bands (over 1% above their top, or in a gap and 2.5% clear of them), and has at least 30% of its kinetic energy on the light atoms and their neighbours. The defect's other atoms may have modes of their own, which are given apart, and only where they were calculated and lie over 2% above the bands. The point group is that of the atoms within about 3 Å of the defect, to 0.05 Å. Modes that it makes degenerate are given as one, at their mean, since the cell's shape and its k-points can split them, and can lower the point group too. Wavenumbers are harmonic unless they're called anharmonic, and are for each element's commonest isotope. Whether a mode shows in infrared absorption or Raman scattering isn't calculated. A light atom's force constants and own wavenumbers are with every other atom held, along its three principal axes, and aren't lines of a spectrum. Its quartiles are those of the wavenumbers among which its kinetic energy along that axis is shared once all atoms move. Inside the host's bands these are rough, since they rest mostly on the perfect crystal's force constants, and are no sharp lines. A small v is a vacancy.", "notes": ["In the search another spin lay within about 0.1 eV, so its spin is undecided."], "structure_in_r²SCAN": {"shape": "One O lies 0.68 Å from a 4-fold site of C, with 2 Si at 1.69 Å and 1 Ti at 2.10 Å. One Ti lies 0.43 Å from a 4-fold site of Si, with 3 C at 1.99 to 2.25 Å and 1 O at 2.10 Å. Those two atoms are 2.10 Å apart.", "point_group": "Cs", "atoms_Å": {"O#1": "0.000 0.000 0.000", "Si#2": "1.277 -1.086 0.244", "Si#3": "-0.300 1.650 0.243", "Ti#4": "-1.805 -1.044 -0.281"}, "largest_force_left_eV/Å": 0.005}, "electrons_in_r²SCAN": {"net_spin_μB": 0, "least_gap_within_one_spin_at_the_k_point_eV": 1.1, "energies_of_other_net_spins_above_it_unrelaxed_eV": {"2 μB": 0.51}}, "top_of_the_host's_phonon_bands_in_r²SCAN": "956 cm⁻¹, from the force constants of a perfect cell of 160 sites. Those lack the long-range field of the longest longitudinal optical waves, which may lie higher, or in a gap. Without that field a gap among the optical bands can also close, and a mode in it then isn't listed.", "local_modes": "In r²SCAN none was found about O#1, whose motion is shared among the host's own modes, or only weakly localised.", "light_atoms_in_r²SCAN": [{"atom": "O#1", "neighbours_Å": {"Si#2": 1.694, "Si#3": 1.694, "Ti#4": 2.104}, "principal_axes": [{"axis": "-0.50 0.86 0.00", "force_constant_eV/Å²": 32.2, "own_wavenumber_cm⁻¹": 740, "quartiles_cm⁻¹": [740, 820, 840]}, {"axis": "0.79 0.46 0.39", "force_constant_eV/Å²": 18.0, "own_wavenumber_cm⁻¹": 553, "quartiles_cm⁻¹": [440, 570, 620]}, {"axis": "-0.34 -0.20 0.92", "force_constant_eV/Å²": 5.98, "own_wavenumber_cm⁻¹": 319, "quartiles_cm⁻¹": [230, 280, 350]}]}], "own_wavenumber_of_O#1_along_its_stiffest_axis": {"by_method_cm⁻¹": {"r²SCAN": 740, "HSE06": 740, "PBEsol": 710, "RPBE": 711}, "methods'_range_as_%_of_their_mean": 4.2}, "bonds_by_method_Å": {"mean from O#1 to Si#2 and Si#3": {"r²SCAN": 1.694, "HSE06": 1.694, "PBEsol": 1.707, "RPBE": 1.708}}, "host_crystal": {"primitive_cell_Å": ["3.0779 0.0000 0.0000", "-1.5390 2.6655 0.0000", "0.0000 0.0000 10.0772"], "supercell_matrices": {"96 sites": [[4, 2, 0], [-2, 2, 0], [1, 2, 1]]}}, "run_times": ["r²SCAN relaxation, force constants and local modes, in VASP, in the small cell (96 atoms): 1,163 s on 16 vCPUs (AMD EPYC).", "HSE06 relaxation and displacements, in VASP, in the small cell (96 atoms): 865 s on 32 vCPUs (Intel Xeon).", "PBEsol relaxation and displacements, in VASP, in the small cell (96 atoms): 194 s on 16 vCPUs (AMD EPYC).", "RPBE relaxation and displacements, in VASP, in the small cell (96 atoms): 404 s on 16 vCPUs (AMD EPYC).", "r²SCAN single point at another spin, in VASP, in the small cell (96 atoms): 215 s on 16 vCPUs (AMD EPYC)."]}